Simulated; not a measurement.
{"film": "amorphous Ga–Zn oxide (Ga:Zn = 1:1)", "defect": "one added O", "series": "Added O atoms in amorphous Ga–Zn oxide (Ga:Zn = 1:1), from site to site", "method": "Plane-wave PAW DFT in our DFT code, at the one k-point (¼, ¼, ¼) and at the film's own fixed lattice. r²SCAN found the structures, with the middle of a smooth cutoff at 330 eV in the searches and then at 540 eV. HSE06, DD-PBE0 and HISS are single points at those structures, at 510 eV. DD-PBE0 has 1/ε∞ = 0.306 of exact exchange, by the film's calculated ε∞, and HISS is a double range-separated hybrid. An even number of electrons was relaxed without spin, and then tested for a lower magnetic state in r²SCAN, but in the hybrids only at a peroxide's saddles with a narrow gap. \"HSE06, relaxed\" is no single point, but has each structure converged again in HSE06. At each charge DFT relaxed starting structures about the site. Where a first round of those gave a form of the wanted sort, with an even number of electrons, a learned potential proposed more. The lowest form of that sort was taken, which needn't be the lowest in the cell. Where hops were searched, it then settled, step by step, into any lower minimum that it reaches with its charge kept, either over less than 0.2 eV or, if that minimum is no hop away, by a way no higher than its lowest hop. The film wasn't annealed about it. At −2 the added O is an oxide ion like the rest, and is taken to be the one that is left over when all O are matched to the perfect film's sites by the least movement. At 0 two O are bonded, as a peroxide. The first starts lay within about 3.5 Å of the chosen O, and were followed wherever they relaxed to. The charge −1, which has one hole within 4.2 Å of the added O, was searched from their forms. A single hole counts as trapped if two atoms have at least 0.45 of its spin in r²SCAN, by Hirshfeld's moments. r²SCAN tends to spread a hole, and to distort the film too little about it. It may find none where a hybrid would, and the hybrids' single points may bind one too weakly. That, or a missed form, would make the correlation energy U too low. So a hole was also relaxed in HSE06 directly, with the metals pushed back from one O near the defect, and the spin set there. It began from r²SCAN's lowest minimum, or from the form with no hole, and r²SCAN's starts may include its result. In \"HSE06, relaxed\", levels and comparisons between sites take the lower of the two forms, unless that hole went over 4.2 Å away. Where it's over 0.1 eV the lower, those comparisons leave out the other methods' values that involve this charge, as a film's means always do. They leave out those values in every method where HSE06's hole didn't stay at the defect, and r²SCAN's lies over 0.2 eV above one that spread or went elsewhere. A hop moves the defect by over 1.5 Å, or changes which anions are bonded to each other. It keeps its charge all the way, and in r²SCAN has a barrier back of at least 0.15 eV. Ways on which the charge leaves for a band weren't aimed at, and don't count. An oxide ion often moves by pushing on the next, so any O within 3 Å of it may make that move. But where the spare's own place moves no more than 1.5 Å, it's called a rearrangement, and isn't ranked among the ion's hops. A peroxide's paths were searched without spin, so a lower one on which its two holes part would be missed. A hop's barrier is r²SCAN's highest saddle over the start, with no zero-point energy or correction for images. Where it has several, those within 0.1 eV of that one were tested too, and some lower ones, as where its prefactor is large. So was every saddle at which a peroxide's bond is over 1.6 Å long, or shared with a third O, as the hybrids raise those. Its rate adds the waiting time over any of them that lengthens the wait by a quarter or more in some method. An untested one may still be the slowest. A rate is along that one way, and counts no time in any minimum but the start. A hop's end may fall further. A single hop may be undone, so these aren't the activation energies of diffusion. Climbing-image nudged elastic bands (NEBs) ran towards the likeliest neighbouring minima. A saddle was sought at each hump, and any that converged was relaxed down both sides, until saddles, or NEBs with no hump, joined the two ends, or a few rounds had run. The lowest hops found are given, with each sort of end in turn. Rates are from harmonic transition-state theory with quantum modes and no thermal expansion, times Skodje and Truhlar's tunnelling factor for a parabolic barrier. A prefactor is one saddle's rate divided by exp(−barrier/kT), so it includes the zero-point energy, which the barrier leaves out. Every method's rate has r²SCAN's prefactor, in which any other mode within 15 cm⁻¹ of zero counts as 15. The modes are the whole cell's, at the lower cutoff. Structures and charges are r²SCAN's. A way that was still unjoined after a few rounds of NEBs was dropped, unless those put it under every joined hop, in which case more were run. In, Ga and Zn count as bonded to O, F or N within 2.65, 2.35 and 2.5 Å, and to Cl within 0.35 more. Two anions are bonded within 2.1 Å, or 2.3 with Cl. A metal's count of O leaves out an added O₂. Its bond to O is broken or made if it passes that length by 0.15 Å on both sides.", "film's_making": "The film is modelled by 8 cubic, periodic and stoichiometric cells of 162 atoms, with no surface and no hydrogen of their own. A learned potential cooled each from a melt, at 10 K/ps from 1,900 to 700 K, at no pressure. r²SCAN relaxed the cells to zero pressure, though a cube keeps a shear stress of about 1 GPa, and aged them: it put a vacancy (neutral, and +2) or a proton at each O, or a hydride beside each metal atom, relaxed, undid that and relaxed again, and kept any form that was over 0.04 eV lower with no O–O or metal–metal bond. A wider search can still find lower ones. A sputtered or ALD film isn't made so, and its structure may differ.", "known_errors": "At 14 sites of seven such defects in two compositions, r²SCAN's search was repeated with about twice the starts and paths. Two, of F and Cl in an O's place, found lower starts and hadn't ended. Of the others' 14 lowest barriers, eight stayed within 0.05 eV, and six fell, by 3 to 23%, so a lower hop is often missed. Converged again in cells four times as large, in r²SCAN at the lower cutoff, 13 barriers moved by 0.06 eV (root mean square; 4% of their mean), and one of them by about 20%. Another, which moves 26 atoms, didn't converge there. At the same structures, 94 r²SCAN barriers, none of them O₂'s, differed in VASP by 0.05 eV (root mean square; 4% of their mean), and the oxide ion's by 9%. Against the RPA at the same structures, 131 barriers of F, Cl, N₂ and the oxide ion differed by 8% in r²SCAN, 4% in HSE06, 5% in DD-PBE0 and 14% in HISS (root mean squares, over their mean of 1.3 eV). But 31 of a peroxide were on average 5% under the RPA's in r²SCAN, and 28% over it in HSE06, 33% in DD-PBE0 and 55% in HISS. These defects' prefactors weren't tested, and nor was the harmonic approximation.", "lab_check": "We know of no measured barrier or rate that is surely this defect's, so these values are unchecked.", "cell": {"atoms": "Ga36 Zn36 O90", "side_Å": 12.69, "film's_density_g/cm³": 5.17}, "site": "cell 7, site 116, an O that was chosen at random, apart from its cell's others", "charges": [{"charge": "−2", "start": {"it_is": "an oxide ion", "its_anions": [{"atom": "O", "its_metals_(and_how_many_O_each_has)": "Ga at 1.83 Å (5 O), Ga at 2.09 Å (5 O), Zn at 2.16 Å (5 O), Zn at 2.19 Å (5 O)", "Bader_charge_e": -1.32}]}, "other_charges'_lowest_forms,_with_electrons_at_the_conduction_edge": {"0": {"away_Å": 6.6, "over_this_start,_with_that_move_but_no_barrier_eV": {"r²SCAN": 2.53, "HSE06": 2.97, "DD-PBE0": 4.04, "HISS": 3.74, "HSE06, relaxed": 2.99}}, "−1": {"away_Å": 0.9, "over_this_start,_with_that_move_but_no_barrier_eV": {"HSE06, relaxed": 1.66}}}, "search": "22 relaxations at neighbouring places, 14 NEBs and 16 saddles, some of which may be the same", "hops": [{"hop": "the spare oxide ion moves on", "found_by": "the search from cell 7, site 87, which reached this same start", "the_spare's_place_moves,_whichever_O_takes_it,_by_Å": 4.82, "saddles_on_the_way": 1, "film's_change": {"furthest_move": "O by 2.44 Å", "move_over_0.5_Å": "6 O", "bonds_broken": "2 Ga–O and 4 Zn–O", "bonds_made": "3 Ga–O and 2 Zn–O"}, "saddle": {"its_unstable_mode_moves_most": "O", "moving_O's_metals": "Ga at 1.87 Å (4 O), Ga at 1.95 Å (5 O), Ga at 1.98 Å (5 O)", "atoms_within_3.5_Å_of_the_moving_O_xyz": "O 0.00 0.00 0.00; Ga 1.64 0.76 -0.49; Ga 0.61 -1.85 0.01; Ga -1.15 1.49 -0.61; O 0.57 2.07 -1.32; O -1.14 -2.23 0.43; Zn -1.95 -0.95 1.49; O -1.16 1.99 1.28; O 1.81 -1.44 -1.39; O 2.23 1.24 1.22; Zn 0.66 2.06 1.85; O -2.30 0.46 -1.69; O 1.85 -1.76 1.38; Zn 2.21 -0.20 2.58; O -0.66 -2.16 -2.62", "imaginary_wavenumber_cm⁻¹": 98}, "end": {"it_is": "an oxide ion", "its_anions": [{"atom": "O", "its_metals_(and_how_many_O_each_has)": "Ga at 1.82 Å (4 O), Ga at 1.90 Å (4 O), Ga at 2.00 Å (5 O)", "Bader_charge_e": -1.33}]}, "end_over_the_start_eV": {"r²SCAN": 0.52, "HSE06": 0.58, "DD-PBE0": 0.62, "HISS": 0.61, "HSE06, relaxed": 0.58}, "barrier_eV": {"r²SCAN": 0.9, "HSE06": 0.96, "DD-PBE0": 1.01, "HISS": 1.03, "HSE06, relaxed": 0.96}, "barrier's_range_across_methods": {"eV": 0.14, "percent_of_their_mean": 14}, "zero-point_change_eV": -0.02, "rates": {"100 °C": {"prefactor_THz": 30.0, "log10_of_the_rate_per_second": {"r²SCAN": 1.4, "HSE06": 0.5, "DD-PBE0": -0.2, "HISS": -0.5, "HSE06, relaxed": 0.5}, "range_in_decades": 1.9}, "250 °C": {"prefactor_THz": 30.0, "log10_of_the_rate_per_second": {"r²SCAN": 4.8, "HSE06": 4.2, "DD-PBE0": 3.7, "HISS": 3.5, "HSE06, relaxed": 4.2}, "range_in_decades": 1.3}, "400 °C": {"prefactor_THz": 29.0, "log10_of_the_rate_per_second": {"r²SCAN": 6.8, "HSE06": 6.3, "DD-PBE0": 5.9, "HISS": 5.7, "HSE06, relaxed": 6.3}, "range_in_decades": 1.0}}}, {"hop": "the spare oxide ion moves on", "the_spare's_place_moves,_whichever_O_takes_it,_by_Å": 6.13, "saddles_on_the_way": 1, "film's_change": {"furthest_move": "O by 1.95 Å", "move_over_0.5_Å": "6 O, 1 Ga and 1 Zn", "bonds_broken": "2 Ga–O and 4 Zn–O", "bonds_made": "2 Zn–O"}, "saddle": {"its_unstable_mode_moves_most": "O", "moving_O's_metals": "Ga at 1.80 Å (4 O), Zn at 1.92 Å (4 O), Ga at 2.28 Å (5 O), Zn at 2.50 Å (5 O)", "atoms_within_3.5_Å_of_the_moving_O_xyz": "O 0.00 0.00 0.00; Ga 0.94 0.70 -1.37; Zn 0.37 -1.59 1.02; Ga -0.29 1.08 1.99; Zn -1.59 -0.38 -1.88; O -2.02 0.80 1.49; O 0.23 -0.37 -2.69; O 0.46 -0.52 2.71; O 1.07 2.16 1.52; O 0.54 2.49 -1.28; Ga -2.54 -0.95 1.15; O -1.40 -2.33 1.33; O 1.47 -2.86 0.19; O -3.02 -0.90 -0.68; Zn 2.71 1.17 1.54; O 2.78 0.73 -1.69", "imaginary_wavenumber_cm⁻¹": 96}, "end": {"it_is": "an oxide ion", "its_anions": [{"atom": "O", "its_metals_(and_how_many_O_each_has)": "Ga at 1.81 Å (4 O), Ga at 1.84 Å (4 O), Zn at 2.24 Å (5 O)", "Bader_charge_e": -1.31}]}, "end_over_the_start_eV": {"r²SCAN": 0.65, "HSE06": 0.59, "DD-PBE0": 0.56, "HISS": 0.42, "HSE06, relaxed": 0.59}, "barrier_eV": {"r²SCAN": 0.92, "HSE06": 0.9, "DD-PBE0": 0.88, "HISS": 0.8, "HSE06, relaxed": 0.9}, "barrier's_range_across_methods": {"eV": 0.12, "percent_of_their_mean": 13}, "zero-point_change_eV": 0.04, "rates": {"100 °C": {"prefactor_THz": 1.0, "log10_of_the_rate_per_second": {"r²SCAN": -0.5, "HSE06": -0.1, "DD-PBE0": 0.1, "HISS": 1.1, "HSE06, relaxed": -0.1}, "range_in_decades": 1.6}, "250 °C": {"prefactor_THz": 1.3, "log10_of_the_rate_per_second": {"r²SCAN": 3.2, "HSE06": 3.5, "DD-PBE0": 3.6, "HISS": 4.4, "HSE06, relaxed": 3.5}, "range_in_decades": 1.1}, "400 °C": {"prefactor_THz": 1.5, "log10_of_the_rate_per_second": {"r²SCAN": 5.3, "HSE06": 5.5, "DD-PBE0": 5.5, "HISS": 6.1, "HSE06, relaxed": 5.5}, "range_in_decades": 0.9}}}, {"hop": "the spare oxide ion moves on", "the_spare's_place_moves,_whichever_O_takes_it,_by_Å": 6.79, "saddles_on_the_way": 1, "film's_change": {"furthest_move": "O by 2.07 Å", "move_over_0.5_Å": "4 O and 2 Zn", "bonds_broken": "3 Ga–O and 4 Zn–O", "bonds_made": "2 Ga–O and 2 Zn–O"}, "saddle": {"its_unstable_mode_moves_most": "O", "moving_O's_metals": "Ga at 1.92 Å (5 O), Zn at 1.93 Å (4 O), Zn at 2.07 Å (5 O)", "atoms_within_3.5_Å_of_the_moving_O_xyz": "O 0.00 0.00 0.00; Ga -1.58 -0.33 1.05; Zn 1.29 1.42 0.03; Zn -0.03 -1.82 -0.99; Zn -1.70 0.34 -1.87; Ga 1.50 -0.68 2.05; O -1.48 -2.16 0.37; O -0.39 -0.27 2.62; O -2.61 0.85 -0.22; O -0.51 -0.82 -2.67; O 2.85 0.41 -0.44; O 1.89 1.18 2.02; O -0.69 3.04 0.83; O 1.87 -2.20 -1.51; O 0.94 -2.56 1.82; Ga -1.96 2.62 -0.40", "imaginary_wavenumber_cm⁻¹": 127}, "end": {"it_is": "an oxide ion", "its_anions": [{"atom": "O", "its_metals_(and_how_many_O_each_has)": "Ga at 1.80 Å (4 O), Zn at 1.92 Å (4 O), Zn at 2.03 Å (4 O)", "Bader_charge_e": -1.32}]}, "end_over_the_start_eV": {"r²SCAN": 0.99, "HSE06": 1.0, "DD-PBE0": 1.01, "HISS": 0.98, "HSE06, relaxed": 0.99}, "barrier_eV": {"r²SCAN": 1.25, "HSE06": 1.29, "DD-PBE0": 1.32, "HISS": 1.33, "HSE06, relaxed": 1.28}, "barrier's_range_across_methods": {"eV": 0.08, "percent_of_their_mean": 6}, "zero-point_change_eV": 0.03, "rates": {"100 °C": {"prefactor_THz": 0.86, "log10_of_the_rate_per_second": {"r²SCAN": -4.9, "HSE06": -5.5, "DD-PBE0": -5.9, "HISS": -6.0, "HSE06, relaxed": -5.4}, "range_in_decades": 1.1}, "250 °C": {"prefactor_THz": 0.96, "log10_of_the_rate_per_second": {"r²SCAN": 0.0, "HSE06": -0.5, "DD-PBE0": -0.7, "HISS": -0.8, "HSE06, relaxed": -0.4}, "range_in_decades": 0.8}, "400 °C": {"prefactor_THz": 1.0, "log10_of_the_rate_per_second": {"r²SCAN": 2.7, "HSE06": 2.3, "DD-PBE0": 2.1, "HISS": 2.1, "HSE06, relaxed": 2.4}, "range_in_decades": 0.6}}}], "barriers_of_the_other_hops_that_were_found,_in_r²SCAN_at_the_lower_cutoff_eV": [1.29, 1.49, 1.51]}, {"charge": "0", "start": {"it_is": "a peroxide ion", "bonds": ["O–O at 1.483 Å"], "its_anions": [{"atom": "O", "its_metals_(and_how_many_O_each_has)": "Ga at 1.87 Å (4 O)", "Bader_charge_e": -0.68}, {"atom": "O", "its_metals_(and_how_many_O_each_has)": "Ga at 1.88 Å (4 O), Zn at 2.02 Å (4 O)", "Bader_charge_e": -0.72}]}, "other_charges'_lowest_forms,_with_electrons_at_the_conduction_edge": {"−1": {"away_Å": 6.0, "over_this_start,_with_that_move_but_no_barrier_eV": {"HSE06, relaxed": -1.33}}, "−2": {"away_Å": 6.6, "over_this_start,_with_that_move_but_no_barrier_eV": {"r²SCAN": -2.53, "HSE06": -2.97, "DD-PBE0": -4.04, "HISS": -3.74, "HSE06, relaxed": -2.99}}}, "search": "36 relaxations at neighbouring places, 17 NEBs and 21 saddles, some of which may be the same", "hops": [{"hop": "the O–O bond passes to another pair of O", "saddles_on_the_way": 1, "film's_change": {"furthest_move": "O by 2.41 Å", "move_over_0.5_Å": "3 O", "bonds_broken": "2 Ga–O and 1 Zn–O", "bonds_made": "3 Ga–O and 1 Zn–O"}, "saddle": {"its_unstable_mode_moves_most": "O", "bonds": ["O–O at 1.807 Å", "O–O at 1.957 Å"], "its_anions": [{"atom": "O", "its_metals_(and_how_many_O_each_has)": "Zn at 2.19 Å (5 O), Ga at 2.22 Å (5 O), Ga at 2.29 Å (5 O)", "Bader_charge_e": -0.68}, {"atom": "O", "its_metals_(and_how_many_O_each_has)": "Ga at 1.86 Å (4 O), Zn at 1.97 Å (5 O), Ga at 1.97 Å (5 O)", "Bader_charge_e": -1.01}, {"atom": "O", "its_metals_(and_how_many_O_each_has)": "Ga at 1.89 Å (4 O), Ga at 1.94 Å (5 O), Zn at 2.29 Å (5 O)", "Bader_charge_e": -1.08}], "moving_O's_metals": "Zn at 2.19 Å (5 O), Ga at 2.22 Å (5 O), Ga at 2.29 Å (5 O)", "atoms_within_3.5_Å_of_the_moving_O_xyz": "O 0.00 0.00 0.00; O 1.18 -1.17 -0.72; O -1.24 1.14 0.99; Zn 0.97 1.72 0.94; Ga -1.71 1.10 -0.89; Ga 1.62 -1.09 1.20; Ga -1.27 -0.24 2.29; O 0.52 -0.66 2.66; O 2.53 0.54 1.18; Ga 0.04 -2.51 -1.34; O -0.85 1.38 -2.48; O -2.85 -0.28 -1.45; Zn 2.29 -0.55 -2.23; O -1.66 -2.91 -0.63; O -0.80 -1.85 -2.80; O 1.70 2.99 -0.35", "imaginary_wavenumber_cm⁻¹": 242}, "end": {"it_is": "a peroxide ion", "bonds": ["O–O at 1.527 Å"], "its_anions": [{"atom": "O", "its_metals_(and_how_many_O_each_has)": "Ga at 1.91 Å (4 O), Ga at 2.01 Å (5 O)", "Bader_charge_e": -0.74}, {"atom": "O", "its_metals_(and_how_many_O_each_has)": "Zn at 1.87 Å (4 O), Ga at 1.93 Å (5 O)", "Bader_charge_e": -0.7}]}, "end_over_the_start_eV": {"r²SCAN": 0.77, "HSE06": 0.84, "DD-PBE0": 0.85, "HISS": 0.86, "HSE06, relaxed": 0.84}, "barrier_eV": {"r²SCAN": 1.3, "HSE06": 1.7, "DD-PBE0": 1.83, "HISS": 2.1, "HSE06, relaxed": 1.7}, "barrier's_range_across_methods": {"eV": 0.79, "percent_of_their_mean": 46}, "zero-point_change_eV": -0.07, "rates": {"100 °C": {"prefactor_THz": 54.0, "log10_of_the_rate_per_second": {"r²SCAN": -3.9, "HSE06": -9.2, "DD-PBE0": -11.0, "HISS": -14.6, "HSE06, relaxed": -9.3}, "range_in_decades": 10.7}, "250 °C": {"prefactor_THz": 38.0, "log10_of_the_rate_per_second": {"r²SCAN": 1.0, "HSE06": -2.8, "DD-PBE0": -4.1, "HISS": -6.6, "HSE06, relaxed": -2.8}, "range_in_decades": 7.6}, "400 °C": {"prefactor_THz": 33.0, "log10_of_the_rate_per_second": {"r²SCAN": 3.8, "HSE06": 0.8, "DD-PBE0": -0.2, "HISS": -2.2, "HSE06, relaxed": 0.8}, "range_in_decades": 5.9}}}], "barriers_of_the_other_hops_that_were_found,_in_r²SCAN_at_the_lower_cutoff_eV": [1.38, 1.56, 1.57, 1.88, 1.94, 1.96, 2.08], "notes": ["r²SCAN's search also met a minimum 0.18 eV under the start, with the defect 3.1 Å away and 3 of the atoms moved by over 0.5 Å.", "In r²SCAN, HSE06, DD-PBE0, HISS and relaxed HSE06, another charge's lowest form lies under the top of every hop that was found, so it may sooner change its charge in a film that has free electrons. Doing so in place may take more."]}], "note_on_the_runs": "A run of rough relaxations has up to four, with the time of all and the steps of the longest.", "run_times": ["rough r²SCAN relaxations of a search, in our DFT code, 21 runs (163 atoms): 274 to 1,508 s each on 4 vCPUs (AMD EPYC, AMD EPYC 9755, Intel Xeon).", "rough r²SCAN bands, with their saddles and descents, in our DFT code, 42 runs (163 atoms): 365 to 3,562 s each on 4 vCPUs (AMD EPYC, AMD EPYC 9755, Intel Xeon).", "r²SCAN saddle search and single point, in our DFT code, 5 runs (163 atoms): 219 to 393 s each on 8 vCPUs (AMD EPYC, Intel Xeon).", "single points in HSE06, DD-PBE0, HISS, with the search for lower states, in our DFT code, 9 runs (163 atoms): 36 to 47 s each on one H100.", "HSE06 saddle search and single point, in our DFT code, 5 runs (163 atoms): 22 to 25 s each on one H100.", "r²SCAN relaxation and single point, in our DFT code, 5 runs (163 atoms): 146 to 457 s each on 8 vCPUs (AMD EPYC, Intel Xeon).", "HSE06 relaxation and single point, in our DFT code, 5 runs (163 atoms): 19 to 22 s each on one H100.", "the whole cell's rough r²SCAN force constants, by finite differences, in our DFT code, 8 runs (163 atoms): 149 to 163 s each on one H100.", "single points in HSE06, DD-PBE0, HISS, with the search for lower states, in our DFT code (163 atoms): 1,599 s on 16 vCPUs (Intel Xeon)."]}